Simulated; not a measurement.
{"series": "Single impacts of Ar at 15 eV on Mo(110), with half a layer of O in threefold hollows (2×1), along the normal", "what_changes": "the aim", "about": "These values are gathered from the members' own records, and the series may have further members that aren't given here. A pair of members is compared in the methods that have both. The methods disagree on it if two put it in opposite orders, each by more than any stated margin, and it's otherwise too close to tell if one is within that margin. Signs are counted likewise. A percentage is null where the mean size is within the margin. Agreement between methods doesn't show that they're right.", "quantities": [{"quantity": "the share of its energy that the projectile takes away, in %", "methods_and_checks": ["Each value is from one trajectory of a neutral atom into a slab at rest, by Born–Oppenheimer dynamics in VASP in the functional that is named. It hasn't been checked against measurements. The periodic cells are small, which can change what leaves and the damage. Such cells were tested against much larger ones with Ar, on a learned potential. Where either cell lost an atom off its top, both lost as many in about 70%. The counts of broken bonds differed by 28% of their mean. Bonds are judged by distance."], "members": [{"member": "a point 0.1 Å from the highest Mo atom", "note": "In r²SCAN: The Ar is reflected, and keeps 5.52 eV (36.8% of its energy). Nothing else leaves within 334 fs. No bond is left broken or new.", "r²SCAN": 36.8}, {"member": "a point 0.1 Å from the highest atom, which is O", "note": "In r²SCAN: The Ar is reflected, and keeps 1.80 eV (12.0% of its energy). Nothing else leaves within 314 fs. No bond is left broken or new.", "r²SCAN": 12.0}, {"member": "a point 0.1 Å from the middle of the widest gap between the top atoms", "note": "In r²SCAN: The Ar is reflected, and keeps 3.43 eV (22.9% of its energy). Nothing else leaves within 201 fs. No bond is left broken or new.", "r²SCAN": 22.9}, {"member": "point 1 of an evenly scattered sequence", "note": "In r²SCAN: The Ar is reflected, and keeps 5.19 eV (34.6% of its energy). Nothing else leaves within 301 fs. No bond is left broken or new.", "r²SCAN": 34.6}]}, {"quantity": "the projectile's greatest depth beneath the host's highest atom, in Å", "methods_and_checks": ["Each value is from one trajectory of a neutral atom into a slab at rest, by Born–Oppenheimer dynamics in VASP in the functional that is named. It hasn't been checked against measurements."], "members": [{"member": "a point 0.1 Å from the highest Mo atom", "r²SCAN": -1.61}, {"member": "a point 0.1 Å from the highest atom, which is O", "r²SCAN": -1.86}, {"member": "a point 0.1 Å from the middle of the widest gap between the top atoms", "r²SCAN": -0.72}, {"member": "point 1 of an evenly scattered sequence", "r²SCAN": -1.12}]}, {"quantity": "the greatest kinetic energy of any of the slab's atoms, in eV", "methods_and_checks": ["Each value is from one trajectory of a neutral atom into a slab at rest, by Born–Oppenheimer dynamics in VASP in the functional that is named. It hasn't been checked against measurements."], "members": [{"member": "a point 0.1 Å from the highest Mo atom", "r²SCAN": 5.55}, {"member": "a point 0.1 Å from the highest atom, which is O", "r²SCAN": 6.19}, {"member": "a point 0.1 Å from the middle of the widest gap between the top atoms", "r²SCAN": 2.5}, {"member": "point 1 of an evenly scattered sequence", "r²SCAN": 4.55}]}, {"quantity": "the potential energy at the step with the greatest force on the projectile, in eV", "methods_and_checks": ["Single points in VASP on structures from one r²SCAN trajectory for each member, counted from the slab at rest and the projectile far away. All the methods share those structures, and what an impact leaves is partly chance, so their agreement doesn't make a jump between members a trend. No such energy has been checked against a measurement."], "members": [{"member": "a point 0.1 Å from the highest Mo atom", "r²SCAN": 10.47, "r²SCAN+rVV10": 10.25, "PBEsol": 9.72, "RPBE": 11.2}, {"member": "a point 0.1 Å from the highest atom, which is O", "r²SCAN": 6.95, "r²SCAN+rVV10": 6.77, "PBEsol": 6.42, "RPBE": 7.45}, {"member": "a point 0.1 Å from the middle of the widest gap between the top atoms", "r²SCAN": 10.41, "r²SCAN+rVV10": 10.17, "PBEsol": 9.43, "RPBE": 11.15}, {"member": "point 1 of an evenly scattered sequence", "r²SCAN": 9.95, "r²SCAN+rVV10": 9.72, "PBEsol": 9.12, "RPBE": 10.62}], "agreement": {"margin": 0.2, "all methods": {"on_each_member's_sign": {"agree": 4, "disagree": 0}, "on_each_pair's_order": {"agree": 5, "disagree": 0, "too_close_to_tell": 1}}, "r²SCAN+rVV10 against r²SCAN": {"on_each_member's_sign": {"agree": 4, "disagree": 0}, "on_each_pair's_order": {"agree": 5, "disagree": 0, "too_close_to_tell": 1}, "mean_difference": -0.218, "mean_absolute_difference_as_percent_of_the_mean_size": 2.3, "mean_absolute_difference_in_changes_between_members_as_percent_of_their_mean_size": 1.7}, "PBEsol against r²SCAN": {"on_each_member's_sign": {"agree": 4, "disagree": 0}, "on_each_pair's_order": {"agree": 5, "disagree": 0, "too_close_to_tell": 1}, "mean_difference": -0.773, "mean_absolute_difference_as_percent_of_the_mean_size": 8.2, "mean_absolute_difference_in_changes_between_members_as_percent_of_their_mean_size": 13.0}, "RPBE against r²SCAN": {"on_each_member's_sign": {"agree": 4, "disagree": 0}, "on_each_pair's_order": {"agree": 5, "disagree": 0, "too_close_to_tell": 1}, "mean_difference": 0.66, "mean_absolute_difference_as_percent_of_the_mean_size": 7.0, "mean_absolute_difference_in_changes_between_members_as_percent_of_their_mean_size": 7.1}}}]}